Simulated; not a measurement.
{"material": "amorphous Sb₂₂Ge₁₀Se₆₈", "family": "chalcogenide glasses", "design": {"Ge": 10, "As": 0, "Sb": 22, "Si": 0, "Ga": 0, "chalcogens": {"Se": 100}}, "nominal_atomic_percent": {"Sb": 22, "Ge": 10, "Se": 68.0}, "method": "One small cell of this glass. Two learned potentials were used, both NEPs fitted to r²SCAN-D3. The second is the first, fitted further with 1,739 structures of Sb with S, Se or Te. The second quenched this cell from the melt, at the density of its own larger glasses. The first's quench, which is also among the runs, only gave the glass's own record its density. r²SCAN-D3 in the DFT code relaxed the atoms without spin, with the volume held, and HSE06 was run on the result. A gap lies between a cell's highest filled and lowest empty levels at Γ. The gap without tail states leaves about four orbitals per hundred atoms out of each band. The formation energy is from the elements' crystals, with no correction. The quench is many orders of magnitude faster than any real melt's, and the glass has no hydrogen or pores, so a deposited film may be denser or lighter. This composition may crystallise or unmix when it is really melted. The potentials' structures are approximate, which can leave the gaps a little too narrow, and the second's haven't been compared with measurements.", "check_against_measurements": "None of these values has been checked against measurements.", "atoms_in_the_cell": {"Ge": 8, "Sb": 18, "Se": 56}, "shows_crystalline_order": false, "formation_energy_ev_per_atom": -0.136, "r2scan_gap_ev": null, "r2scan_gap_without_tail_states_ev": 1.493, "hse06_gap_ev": null, "hse06_gap_without_tail_states_ev": 1.923, "relaxation": {"converged": true, "largest_force_left_ev_per_angstrom": 0.045}, "structure_from_the_learned_potential": {"cubic_cell_side_angstrom": 13.714, "positions_angstrom": {"Ge": [[3.603, 0.144, 0.931], [1.432, 12.849, 11.936], [5.154, 6.567, 1.129], [6.65, 2.839, 8.405], [9.644, 2.375, 10.383], [8.411, 7.723, 0.5], [4.983, 7.141, 11.273], [3.009, 0.184, 4.408]], "Sb": [[0.776, 9.151, 13.215], [12.679, 8.862, 3.03], [13.346, 2.534, 11.396], [9.965, 13.139, 12.447], [0.538, 11.452, 5.208], [13.667, 3.998, 7.844], [2.281, 5.099, 2.924], [10.561, 9.34, 12.346], [11.437, 13.594, 2.356], [10.063, 6.152, 7.253], [1.091, 7.935, 7.036], [8.034, 9.608, 8.594], [7.645, 3.832, 1.839], [11.745, 9.676, 8.495], [3.042, 9.534, 9.955], [1.47, 2.984, 0.997], [4.232, 5.567, 7.983], [6.042, 13.015, 9.568]], "Se": [[13.418, 5.492, 2.716], [8.712, 7.552, 11.875], [8.53, 4.074, 9.207], [11.091, 6.267, 9.804], [10.546, 0.303, 4.795], [7.291, 8.055, 6.529], [10.902, 1.199, 8.729], [3.606, 8.791, 7.512], [9.109, 13.365, 1.296], [1.99, 0.389, 9.973], [8.537, 8.487, 4.581], [9.695, 6.481, 4.403], [8.406, 1.109, 4.36], [7.001, 0.672, 7.595], [6.266, 6.468, 9.391], [13.545, 0.338, 5.854], [3.333, 3.632, 9.553], [5.601, 13.51, 2.179], [12.768, 3.373, 3.554], [9.877, 9.487, 1.159], [0.101, 10.655, 1.502], [0.243, 10.884, 7.755], [11.802, 7.998, 6.478], [11.514, 4.194, 6.445], [6.073, 11.072, 7.833], [5.023, 1.326, 3.901], [11.772, 13.241, 10.11], [5.655, 5.438, 12.832], [8.099, 1.036, 11.555], [9.844, 11.095, 7.47], [8.512, 11.181, 11.633], [0.731, 4.469, 12.744], [1.505, 5.389, 6.258], [8.753, 3.426, 4.179], [5.279, 2.625, 10.359], [2.828, 7.038, 1.31], [3.45, 12.148, 12.996], [0.075, 10.939, 11.388], [5.303, 9.493, 11.325], [11.677, 2.459, 1.691], [6.328, 8.6, 1.235], [10.945, 3.167, 12.183], [13.387, 5.977, 9.572], [2.632, 7.06, 10.81], [5.719, 3.98, 6.568], [3.494, 12.696, 8.866], [12.503, 7.539, 13.139], [1.712, 0.003, 2.415], [3.72, 2.283, 13.652], [5.767, 5.226, 2.998], [11.647, 10.844, 4.319], [3.286, 11.808, 5.355], [0.038, 0.633, 13.205], [9.39, 5.682, 1.296], [1.821, 1.557, 5.95], [1.266, 8.7, 4.488]]}}, "structure_relaxed_by_dft": {"cubic_cell_side_angstrom": 13.714, "positions_angstrom": {"Ge": [[3.601, 13.531, 1.318], [1.623, 12.562, 12.234], [4.885, 6.394, 1.28], [6.673, 2.677, 8.325], [9.951, 2.392, 10.023], [8.34, 7.315, 0.506], [4.652, 6.944, 11.265], [3.362, 0.341, 4.772]], "Sb": [[0.789, 8.958, 13.232], [12.254, 9.211, 3.109], [13.609, 2.238, 10.876], [9.905, 12.92, 12.38], [0.622, 12.022, 5.465], [0.032, 4.274, 7.267], [1.686, 5.074, 2.88], [10.65, 9.08, 12.416], [11.616, 13.359, 2.316], [10.151, 6.481, 6.841], [1.194, 8.223, 6.531], [8.095, 9.912, 9.664], [7.372, 3.495, 1.926], [11.843, 9.658, 8.625], [3.503, 9.588, 9.479], [1.054, 2.51, 0.797], [3.956, 5.334, 8.146], [5.732, 13.187, 9.684]], "Se": [[13.046, 5.783, 2.207], [8.831, 7.253, 11.898], [8.648, 3.944, 8.759], [11.05, 6.186, 9.342], [11.177, 1.046, 4.514], [7.462, 7.988, 7.167], [11.27, 1.312, 8.365], [3.808, 8.525, 7.024], [9.264, 13.265, 1.222], [2.598, 0.461, 10.816], [8.372, 8.984, 5.298], [9.0, 7.102, 4.152], [8.846, 1.106, 4.743], [6.999, 0.451, 7.645], [5.997, 6.165, 9.485], [0.4, 1.034, 6.193], [3.373, 3.407, 9.819], [5.607, 12.862, 2.386], [12.094, 3.765, 3.068], [9.782, 9.088, 1.158], [13.087, 10.579, 1.028], [0.341, 10.932, 7.904], [11.72, 8.468, 6.3], [11.551, 4.411, 6.027], [6.067, 10.922, 8.35], [5.515, 0.895, 3.955], [12.346, 13.689, 9.934], [5.032, 5.272, 12.922], [8.444, 1.125, 11.333], [9.894, 11.326, 8.329], [7.944, 11.254, 12.034], [1.007, 4.123, 12.591], [1.698, 5.674, 5.544], [8.315, 3.342, 4.354], [5.492, 2.608, 10.423], [2.804, 7.277, 2.023], [3.164, 11.583, 0.019], [0.529, 10.713, 11.249], [5.232, 9.19, 11.537], [11.872, 2.52, 1.085], [6.299, 8.286, 1.237], [11.41, 3.459, 11.55], [13.364, 6.187, 9.069], [2.422, 7.24, 10.52], [5.499, 3.848, 6.641], [3.242, 13.125, 8.809], [12.603, 7.358, 12.551], [1.831, 0.026, 2.935], [3.677, 1.831, 0.193], [5.458, 4.886, 2.987], [11.166, 11.311, 4.096], [3.248, 11.931, 5.805], [13.676, 0.42, 13.072], [9.187, 5.327, 1.459], [2.586, 1.993, 6.235], [1.117, 9.377, 4.176]]}}, "notes_on_the_results": {"why_null": "Values of r2scan_gap_ev and hse06_gap_ev that aren't known to be sound are left out."}, "run_times": ["the first learned potential's quench at 0.5 K/ps in LAMMPS, 4 melts to a run, 4 runs (400 atoms): 6,045 to 6,534 s each on 4 vCPUs (AMD EPYC).", "the second learned potential's quench at 0.5 K/ps in LAMMPS, 16 melts to a run: 5,256 s on 16 vCPUs (Intel Xeon).", "the second learned potential's quench of small cells in LAMMPS, 6 cells to a run: 135 s on 8 vCPUs (AMD EPYC).", "r²SCAN-D3 relaxation of the atoms in the DFT code, 6 cells to a run: 283 s on 16 vCPUs (AMD EPYC).", "HSE06 single point, 6 cells to a run: 305 s on 16 vCPUs (Intel Xeon).", "r²SCAN-D3 single point, 6 cells to a run: 111 s on 16 vCPUs (Intel Xeon)."]}